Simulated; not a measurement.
{"series": "Wet etching by NH₂O⁻, with 3 further water molecules: Ge(SiH₃)–SiH₃, with H or OH on the centre", "what_changes": "the number of OH groups on the centre", "about": "These values are gathered from the members' own records, and the series may have further members that aren't given here. A pair of members is compared in the methods that have both. The methods disagree on it if two put it in opposite orders, each by more than any stated margin, and it's otherwise too close to tell if one is within that margin. Signs are counted likewise. A percentage is null where the mean size is within the margin. Agreement between methods doesn't show that they're right.", "quantities": [{"quantity": "the free-energy barrier at 25 °C, in kJ/mol, as the largest rise from the separate reactants, their complex or an intermediate", "methods_and_checks": ["Each cluster is a free molecule, whose name gives the bond that breaks after a dash, or as atoms 1 and 2 of its SMILES, and one step's rate isn't a film's etch rate. The functionals' values are def2-TZVPD single points by PySCF 2.15.1, in SMD water unless another continuum is named, on B3LYP-D4's structures, which a learned potential proposed, and with B3LYP-D4's vibrations. Any CCSD(T) is Psi4 1.11's DLPNO, with MP2's correction to the basis limit and ωB97M-V's solvation. The separate reactants are the cluster alone, and the etchant with its waters, each at 1 mol/L but for water, which is pure. Every method's barrier is along the path whose top is the lowest found by ωB97M-V, though it may start from a minimum beside that path, and every method's highest free energy is on that same path, which needn't be the lowest by the other methods. These calculations missed their check against measurements. ωB97M-V's barriers are 13 kJ/mol (17%) off on average for molecules in water, and order 49 of 53 clearly different pairs rightly, but its differences are about as far off as the measured ones are large. Against films' etch rates it's 27 kJ/mol (30%) off for Si, Ge and their compounds, and 44 (54%) too low for metals' oxides. It orders only 24 of 35 clear pairs of films rightly, and wrongly makes nitride faster than silica in dilute HF, and Ge slower than Si in H₂O₂."], "members": [{"member": "GeH₂(SiH₃)–SiH₃", "note": "Direct.", "ωB97M-V": 134.2, "PBE0-D3(BJ)": 140.5, "r²SCAN-D4": 129.7, "LC-ωPBE-D3(BJ)": 149.3, "ωB97M-V in C-PCM": 127.7}, {"member": "GeH(SiH₃)(OH)–SiH₃", "note": "Direct.", "ωB97M-V": 90.0, "PBE0-D3(BJ)": 95.4, "r²SCAN-D4": 96.0, "LC-ωPBE-D3(BJ)": 107.1, "ωB97M-V in C-PCM": 85.3}, {"member": "Ge(SiH₃)(OH)₂–SiH₃", "note": "Associative.", "ωB97M-V": 80.0, "PBE0-D3(BJ)": 87.7, "r²SCAN-D4": 89.1, "LC-ωPBE-D3(BJ)": 98.1, "ωB97M-V in C-PCM": 77.6}], "agreement": {"margin": 4.0, "all methods": {"on_each_member's_sign": {"agree": 3, "disagree": 0}, "on_each_pair's_order": {"agree": 3, "disagree": 0}}, "PBE0-D3(BJ) against ωB97M-V": {"on_each_member's_sign": {"agree": 3, "disagree": 0}, "on_each_pair's_order": {"agree": 3, "disagree": 0}, "mean_difference": 6.47, "mean_absolute_difference_as_percent_of_the_mean_size": 6.4, "mean_absolute_difference_in_changes_between_members_as_percent_of_their_mean_size": 4.2}, "r²SCAN-D4 against ωB97M-V": {"on_each_member's_sign": {"agree": 3, "disagree": 0}, "on_each_pair's_order": {"agree": 3, "disagree": 0}, "mean_difference": 3.53, "mean_absolute_difference_as_percent_of_the_mean_size": 6.4, "mean_absolute_difference_in_changes_between_members_as_percent_of_their_mean_size": 25.1}, "LC-ωPBE-D3(BJ) against ωB97M-V": {"on_each_member's_sign": {"agree": 3, "disagree": 0}, "on_each_pair's_order": {"agree": 3, "disagree": 0}, "mean_difference": 16.8, "mean_absolute_difference_as_percent_of_the_mean_size": 16.5, "mean_absolute_difference_in_changes_between_members_as_percent_of_their_mean_size": 5.5}, "ωB97M-V in C-PCM against ωB97M-V": {"on_each_member's_sign": {"agree": 3, "disagree": 0}, "on_each_pair's_order": {"agree": 3, "disagree": 0}, "mean_difference": -4.53, "mean_absolute_difference_as_percent_of_the_mean_size": 4.5, "mean_absolute_difference_in_changes_between_members_as_percent_of_their_mean_size": 7.6}}}, {"quantity": "the path's highest free energy above the separate reactants at 25 °C, in kJ/mol", "methods_and_checks": ["Each cluster is a free molecule, whose name gives the bond that breaks after a dash, or as atoms 1 and 2 of its SMILES, and one step's rate isn't a film's etch rate. The functionals' values are def2-TZVPD single points by PySCF 2.15.1, in SMD water unless another continuum is named, on B3LYP-D4's structures, which a learned potential proposed, and with B3LYP-D4's vibrations. Any CCSD(T) is Psi4 1.11's DLPNO, with MP2's correction to the basis limit and ωB97M-V's solvation. The separate reactants are the cluster alone, and the etchant with its waters, each at 1 mol/L but for water, which is pure. Every method's barrier is along the path whose top is the lowest found by ωB97M-V, though it may start from a minimum beside that path, and every method's highest free energy is on that same path, which needn't be the lowest by the other methods. These calculations missed their check against measurements. ωB97M-V's barriers are 13 kJ/mol (17%) off on average for molecules in water, and order 49 of 53 clearly different pairs rightly, but its differences are about as far off as the measured ones are large. Against films' etch rates it's 27 kJ/mol (30%) off for Si, Ge and their compounds, and 44 (54%) too low for metals' oxides. It orders only 24 of 35 clear pairs of films rightly, and wrongly makes nitride faster than silica in dilute HF, and Ge slower than Si in H₂O₂."], "members": [{"member": "GeH₂(SiH₃)–SiH₃", "ωB97M-V": 134.2, "PBE0-D3(BJ)": 140.5, "r²SCAN-D4": 129.7, "LC-ωPBE-D3(BJ)": 149.3, "ωB97M-V in C-PCM": 127.7}, {"member": "GeH(SiH₃)(OH)–SiH₃", "ωB97M-V": 90.0, "PBE0-D3(BJ)": 95.4, "r²SCAN-D4": 96.0, "LC-ωPBE-D3(BJ)": 107.1, "ωB97M-V in C-PCM": 85.3}, {"member": "Ge(SiH₃)(OH)₂–SiH₃", "ωB97M-V": 80.0, "PBE0-D3(BJ)": 85.4, "r²SCAN-D4": 83.7, "LC-ωPBE-D3(BJ)": 98.1, "ωB97M-V in C-PCM": 73.4}], "agreement": {"margin": 4.0, "all methods": {"on_each_member's_sign": {"agree": 3, "disagree": 0}, "on_each_pair's_order": {"agree": 3, "disagree": 0}}, "PBE0-D3(BJ) against ωB97M-V": {"on_each_member's_sign": {"agree": 3, "disagree": 0}, "on_each_pair's_order": {"agree": 3, "disagree": 0}, "mean_difference": 5.7, "mean_absolute_difference_as_percent_of_the_mean_size": 5.6, "mean_absolute_difference_in_changes_between_members_as_percent_of_their_mean_size": 1.7}, "r²SCAN-D4 against ωB97M-V": {"on_each_member's_sign": {"agree": 3, "disagree": 0}, "on_each_pair's_order": {"agree": 3, "disagree": 0}, "mean_difference": 1.73, "mean_absolute_difference_as_percent_of_the_mean_size": 4.7, "mean_absolute_difference_in_changes_between_members_as_percent_of_their_mean_size": 19.4}, "LC-ωPBE-D3(BJ) against ωB97M-V": {"on_each_member's_sign": {"agree": 3, "disagree": 0}, "on_each_pair's_order": {"agree": 3, "disagree": 0}, "mean_difference": 16.8, "mean_absolute_difference_as_percent_of_the_mean_size": 16.5, "mean_absolute_difference_in_changes_between_members_as_percent_of_their_mean_size": 5.5}, "ωB97M-V in C-PCM against ωB97M-V": {"on_each_member's_sign": {"agree": 3, "disagree": 0}, "on_each_pair's_order": {"agree": 3, "disagree": 0}, "mean_difference": -5.93, "mean_absolute_difference_as_percent_of_the_mean_size": 5.9, "mean_absolute_difference_in_changes_between_members_as_percent_of_their_mean_size": 3.5}}}]}